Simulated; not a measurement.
{"property": "nucleation of a metal on a surface: a small cluster, flat against heaped", "metal": "Mo", "atoms": 2, "substrate": "bare IrO₂(110)", "series": ["Mo clusters on bare IrO₂(110), by the number of atoms", "Clusters of 2 atoms on bare IrO₂(110), by the metal", "Clusters of 2 Mo atoms, by the substrate"], "slab": "The slab was cut from the bulk crystal, with 3 trilayers. The lowest is held at the bulk's places. Its cell has 108 atoms. This thin slab shears by about 0.2 Å across its rows, which a thick one may not.", "method": "Plane-wave PAW DFT, with a dipole correction, a 3×3 k-mesh and 0.15 eV of Gaussian smearing, from which the energies are extrapolated to none. r²SCAN+rVV10 (cutoff 570 eV) chose the structures. RPBE (510 eV) and PBEsol (510 eV) relaxed those again wherever they give a value, with no wider search. All are on r²SCAN+rVV10's lattice. In the DFT code each final energy had a search for lower electronic states with collinear spins, which doesn't try every magnetic order. There is no spin–orbit, zero-point or thermal term, and no vibrations were calculated. The free atom is in each method's lowest state, which needn't be the real atom's.", "search": "The learned potentials PET-MAD-S v1.6.0 and PET-OMat-S v1.0.0 (with D3) and a third one relaxed 350 random, grown and altered starts, and any that split or came within 4.3 Å of its periodic image was dropped. r²SCAN+rVV10 at 450 eV on a 2×2 k-mesh shifted off Γ began to relax 11 of their low structures, and went on with 2, of which 2 had the full settings. A potential also chose some of the relaxations' steps, but every structure here ends on DFT's own forces (at most 0.06 eV/Å, or 0.08 in the other relaxed methods).", "definitions": "A cluster is heaped if an atom sits on top of others, or stands over 1.2 Å above one and clearly further from the slab, so an upright one counts. Any other is called flat, and can be tilted, puckered or even three-dimensional. Either may be a saddle. One under which a bond of the slab has parted counts apart, as reacted. Reactions, alloying and defects weren't searched for. But for their difference, the energies are of the lower of flat and heaped, and a positive binding is a gain.", "known_errors": "This method missed our own marks against measurements. In r²SCAN+rVV10, dimers' binding on metals had a median error of 47% (0.09 eV; always guessing the measured median gives 34%), too strong in 6 of 14, with the right sign in 10 of 11 changes over 0.1 eV. Lone atoms' binding, nearly all on metals, had a median error of 26% (0.53 eV; always guessing the measured median gives 15%), too strong in 21 of 26, with the right sign in 48 of 62 changes over 0.1 eV. Whether the flat cluster of six is the lower gave the observed wetting in 50 of 59 pairs, and wrongly said 'wets' in 9 and 'does not wet' in 0, while guessing that metals alone are wetted gets 50. No nitride, silica or passivated face was among these. A search of twice the effort from another seed, on 25 random pairs of this sort, ended over 0.1 eV lower for 8 of 129 structures and as much higher for 1 (by at most 1.2 eV, or 11% of that one's binding against free atoms). It found 6 forms that the first hadn't, and missed 3. With a denser mesh (and a metal one layer thicker) or a wider sheet, the binding per atom of 12 clusters of four against free atoms moved by at most 0.09 eV (2%). Heaped less flat moved by at most 0.11 eV (10% of its mean size), but for one case whose new search missed the lowest heap, by 2.0 eV.", "doubts": ["Some of these results are doubtful; see the notes after them."], "energies_eV": {"binding per atom, against lone adatoms": {"r²SCAN+rVV10": 0.38, "RPBE": 0.47, "PBEsol": 0.63}, "binding of the last atom, against a lone adatom": {"r²SCAN+rVV10": 0.75, "RPBE": 0.94, "PBEsol": 1.27}, "energy per atom over the bulk metal": {"r²SCAN+rVV10": 0.54, "RPBE": 0.86, "PBEsol": 0.83}, "binding per atom, against free atoms": {"r²SCAN+rVV10": 5.45, "RPBE": 4.79, "PBEsol": 6.29}}, "agreement_on_the_sign": {"binding per atom, against lone adatoms": "all 3 methods agree"}, "forms_not_found": {"heaped": "The potentials' search gave no heaped structure, so DFT tried none."}, "reacted_over_the_lowest_intact_in_r²SCAN+rVV10_eV": -1.76, "structures_in_r²SCAN+rVV10": {"surface_cell_ang": [[11.4, 0.0], [-4.37, 10.52]], "flat": {"shape": "a line", "raised_atoms": 0, "distances_between_neighbours_ang": [2.62], "each_atom's_nearest_in_the_slab_ang": ["O 1.96, O 2.20, O 2.20", "O 1.96, O 2.23, O 2.23"], "heights_over_the_clean_slab's_highest_atom_but_H_ang": [0.55, 0.51], "largest_move_of_a_slab_atom_but_H_ang": 0.61, "bader_charge_e": 2.52, "atoms'_Hirshfeld_moments_muB": [-1.6, 1.4], "moment_of_the_cell_muB": -1.1, "work_function_eV": 4.94, "binding_within_the_cluster_lifted_off_and_frozen_eV": 1.58, "binding_of_that_frozen_cluster_to_the_slab_eV": 9.31, "distance_to_its_periodic_image_ang": 10.0, "atoms_from_its_middle_ang": ["Mo -0.73 -1.09 0.02", "Mo 0.73 1.09 -0.02"], "nearest_slab_atoms_ang": ["O -0.67 -1.00 -1.94", "O 0.69 1.03 -1.98", "O -2.83 -1.58 -0.43", "O -0.37 -3.22 -0.43", "O 0.40 3.26 -0.44", "O 2.85 1.62 -0.44", "Ir -1.79 -2.68 -1.76", "Ir 1.81 2.71 -1.77", "Ir -1.34 0.91 -1.70", "Ir 1.36 -0.89 -1.70"]}, "reacted": {"shape": "a line", "distances_between_neighbours_ang": [2.99], "each_atom's_nearest_in_the_slab_ang": ["O 1.92, O 1.97, O 1.99", "O 1.92, O 1.97, O 1.99"], "heights_over_the_clean_slab's_highest_atom_but_H_ang": [0.48, 0.48], "slab_bonds_parted": {"Ir–O": 2}, "largest_move_of_a_slab_atom_but_H_ang": 2.16, "bader_charge_e": 3.4, "atoms'_Hirshfeld_moments_muB": [0.9, -1.0], "moment_of_the_cell_muB": -0.9, "work_function_eV": 5.2, "distance_to_its_periodic_image_ang": 9.1, "atoms_from_its_middle_ang": ["Mo -1.24 0.83 0.00", "Mo 1.24 -0.83 0.00"], "nearest_slab_atoms_ang": ["O -0.02 -0.03 1.20", "O 1.12 -1.12 -1.94", "O -1.47 0.61 -1.95", "O 3.18 -0.53 -0.34", "O -1.72 2.73 -0.34", "Ir -0.24 2.26 -1.71", "Ir 2.18 0.65 -1.71", "Ir -0.88 -1.30 -1.67", "Ir 1.76 -3.03 -1.61", "Ir -3.48 0.46 -1.62", "O -0.23 -3.17 -1.51", "O -2.85 -1.42 -1.51"]}}, "lone_adatom": {"binding_against_the_free_atom_eV": {"r²SCAN+rVV10": 5.07, "RPBE": 4.32, "PBEsol": 5.65}, "in_r²SCAN+rVV10": {"each_atom's_nearest_in_the_slab_ang": ["O 1.94, O 2.09, O 2.09"], "heights_over_the_clean_slab's_highest_atom_but_H_ang": [0.41], "largest_move_of_a_slab_atom_but_H_ang": 0.51, "bader_charge_e": 1.54, "atoms'_Hirshfeld_moments_muB": [1.9], "moment_of_the_cell_muB": 1.9, "work_function_eV": 5.35}}, "free_atom's_unpaired_electrons": {"r²SCAN+rVV10": 6.0, "RPBE": 6.0, "PBEsol": 6.0}, "bulk_metal_cohesive_energy_eV": {"r²SCAN+rVV10": 5.99, "RPBE": 5.65, "PBEsol": 7.12}, "clean_slab_in_r²SCAN+rVV10": {"work_function_eV": 6.09}, "notes_on_the_results": {"doubts": ["Under the lone adatom, a slab atom over 4.5 Å away moved by 0.5 Å, so its energy may include a change of the surface itself.", "Under the flat cluster, a slab atom over 4.5 Å away moved by 0.5 Å, so its energy may include a change of the surface itself.", "With 1 and 2 Mo a reacted structure lies lower in r²SCAN+rVV10, so the intact ones that the energies use are only metastable."]}, "run_times": ["relaxations with a learned potential, and not DFT, 5 runs (109 to 110 atoms): 2 to 15 s each on one shared H100.", "search for a cluster's structures on the learned potential PET-MAD-S v1.6.0, 2 runs (109 to 110 atoms): 351 to 524 s each on 8 vCPUs (AMD EPYC, Intel Xeon).", "search for a cluster's structures on the learned potential PET-OMat-S v1.0.0, 2 runs (109 to 110 atoms): 267 to 414 s each on 8 vCPUs (AMD EPYC, Intel Xeon).", "r²SCAN+rVV10 points of a first look at a cluster, in the DFT code, 10 runs (109 to 110 atoms): 145 to 1,109 s each on 16 vCPUs (AMD EPYC, AMD EPYC 9755, Intel Xeon, Intel Xeon 6975P-C).", "r²SCAN+rVV10 points of a first look at a cluster (first steps chosen on PET-MAD-S v1.6.0, corrected to them), in the DFT code, 6 runs (109 to 110 atoms): 187 to 464 s each on 16 vCPUs (AMD EPYC, AMD EPYC 9755, Intel Xeon, Intel Xeon 6975P-C).", "r²SCAN+rVV10 points of a first look at a cluster (first steps chosen on PET-OMat-S v1.0.0, corrected to them), in the DFT code, 5 runs (109 to 110 atoms): 186 to 358 s each on 16 vCPUs (AMD EPYC, Intel Xeon, Intel Xeon 6975P-C).", "r²SCAN+rVV10 points that relax a cluster (first steps chosen on PET-OMat-S v1.0.0, corrected to them), in the DFT code, 3 runs (109 to 110 atoms): 442 to 724 s each on 16 vCPUs (AMD EPYC, Intel Xeon, Intel Xeon 6975P-C).", "r²SCAN+rVV10 points that relax a cluster, in the DFT code, 2 runs (109 to 110 atoms): 402 to 540 s each on 16 vCPUs (Intel Xeon 6975P-C).", "r²SCAN+rVV10 points that relax a cluster, with the search for lower states (first steps chosen on PET-OMat-S v1.0.0, corrected to them), in the DFT code, 2 runs (109 to 110 atoms): 2,845 to 3,435 s each on 32 vCPUs (AMD EPYC 9755).", "r²SCAN+rVV10 points that relax a cluster, with the search for lower states, in the DFT code, 2 runs (109 to 110 atoms): 1,775 to 6,165 s each on 32 vCPUs (AMD EPYC, AMD EPYC 9755).", "RPBE points that relax a cluster, with the search for lower states (first steps chosen on PET-OMat-S v1.0.0, corrected to them), in the DFT code (110 atoms): 572 s on 32 vCPUs (AMD EPYC).", "PBEsol points that relax a cluster, with the search for lower states (first steps chosen on PET-OMat-S v1.0.0, corrected to them), in the DFT code (110 atoms): 860 s on 32 vCPUs (Intel Xeon).", "r²SCAN+rVV10 single points of a cluster lifted off its slab, with the search for lower states, in the DFT code (2 atoms): 99 s on 8 vCPUs (Intel Xeon).", "r²SCAN+rVV10 relaxation of a clean slab (108 atoms): 4,514 s on 16 vCPUs (AMD EPYC 9755).", "test of whether clusters break a slab's bonds, on the learned potential PET-MAD-S v1.6.0 (112 atoms): 416 s on 4 vCPUs (AMD EPYC).", "test of whether clusters break a slab's bonds, on the learned potential PET-OMat-S v1.0.0 (112 atoms): 330 s on 4 vCPUs (AMD EPYC).", "drawing of a cluster's random starts, 14 runs (109 to 114 atoms): 3 to 4 s each on 4 vCPUs (AMD EPYC, Intel Xeon).", "r²SCAN+rVV10 points that relax a cluster (first steps chosen on PET-MAD-S v1.6.0, corrected to them), in the DFT code (109 atoms): 241 s on 8 vCPUs (AMD EPYC).", "r²SCAN+rVV10 points that relax a cluster, with the search for lower states (first steps chosen on PET-MAD-S v1.6.0, corrected to them), in the DFT code (109 atoms): 2,309 s on 32 vCPUs (AMD EPYC 9755).", "RPBE relaxation of a clean slab, 2 runs (108 atoms): 358 to 567 s each on 16 vCPUs (AMD EPYC, Intel Xeon).", "RPBE points that relax a cluster, with the search for lower states, in the DFT code (109 atoms): 605 s on 32 vCPUs (AMD EPYC).", "PBEsol relaxation of a clean slab, 2 runs (108 atoms): 120 to 948 s each on 16 vCPUs (Intel Xeon, Intel Xeon 6975P-C).", "PBEsol points that relax a cluster, with the search for lower states, in the DFT code (109 atoms): 1,032 s on 32 vCPUs (AMD EPYC 9755).", "r²SCAN+rVV10 single point of a clean slab, with the search for lower states, in the DFT code (108 atoms): 3,350 s on 16 vCPUs (Intel Xeon).", "r²SCAN+rVV10 states of a free atom in the DFT code (1 atoms): 34 s on 8 vCPUs (AMD EPYC).", "r²SCAN+rVV10 relaxation of a bulk metal in the DFT code (1 atoms): 11 s on 8 vCPUs (AMD EPYC).", "RPBE single point of a clean slab, with the search for lower states, in the DFT code (108 atoms): 561 s on 16 vCPUs (AMD EPYC).", "RPBE states of a free atom in the DFT code (1 atoms): 12 s on 8 vCPUs (AMD EPYC).", "RPBE relaxation of a bulk metal in the DFT code (1 atoms): 7 s on 8 vCPUs (AMD EPYC).", "PBEsol single point of a clean slab, with the search for lower states, in the DFT code (108 atoms): 1,038 s on 16 vCPUs (Intel Xeon Platinum 8488C).", "PBEsol states of a free atom in the DFT code (1 atoms): 13 s on 8 vCPUs (AMD EPYC).", "PBEsol relaxation of a bulk metal in the DFT code (1 atoms): 8 s on 8 vCPUs (AMD EPYC)."]}